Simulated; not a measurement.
{"formula": "Cs2YP2S7", "space_group": "C2", "property": "band gap", "method": {"name": "HSE06, without phonons or spin–orbit coupling, but for the values that name the coupling", "program": "dft", "known_error": "In our tests on 150 semiconductors to which it gave 1 to 4 eV, HSE06 missed the measured gap by 0.3 eV on average, and was up to about 1 eV too narrow in ionic ones."}, "notes": ["HSE06's band edges were sought on its k-mesh, at points where the ground state's bands lie at or near their edges, and where its own levels pointed to a narrower gap. So a place that symmetry doesn't fix is usually taken from those bands, and is only rough.", "Coordinates of k are in the reciprocal axes of the conventional cell."], "structure": {"cell": {"a": 20.609, "b": 6.859, "c": 9.673, "beta": 110.07}, "sites": [["Cs", "4c", 0.0285, 0, 0.2645], ["Cs", "4c", 0.206, 0.4941, 0.3489], ["Y", "4c", 0.1554, 0.5184, 0.8428], ["P", "4c", 0.0508, 0.5004, 0.4836], ["P", "4c", 0.1644, 0.979, 0.0452], ["S", "4c", 0.0268, 0.498, 0.2657], ["S", "4c", 0.101, 0.7436, 0.5906], ["S", "4c", 0.1027, 0.2653, 0.5979], ["S", "4c", 0.1004, 0.7451, 0.0184], ["S", "4c", 0.1079, 0.2294, -0.0026], ["S", "4c", 0.2235, 0.9224, 0.917], ["S", "4c", 0.2325, 0.9921, 0.2573]], "relaxed_in": "r²SCAN+rVV10", "starting_structure": "a guess, made by putting other elements into another crystal's structure, and relaxing or resizing it with learned potentials"}, "values": {"band_gap_eV": 3.3, "gap_type": "direct", "valence_top_at": "near k = (0.43, 0, −0.49)", "conduction_bottom_at": "near k = (0.43, 0, −0.49)", "least_direct_gap_eV": 3.3, "band_gap_with_spin_orbit_eV": 3.29}, "ground_state": {"method": "r²SCAN+rVV10", "program": "dft", "energy_above_hull_meV_per_atom": 0, "band_gap_eV": 2.57, "magnetic_order": "none"}, "notes_on_the_results": {"notes": ["The gap with spin–orbit coupling is HSE06's, less the 0.01 eV that the coupling takes from the gap in r²SCAN on this structure."]}, "run_times": {"this_property": ["HSE06 single point with band energies (24 atoms, 16 k-points, bands at 5 k-points): 40 s on 32 vCPUs (Intel Xeon).", "r²SCAN single point (24 atoms, 16 k-points): 22 s on 4 vCPUs (Intel Xeon).", "r²SCAN single point (24 atoms, 64 k-points): 26 s on 16 vCPUs (Intel Xeon).", "r²SCAN single point with band energies, 3 runs (24 atoms, 16 k-points): from 18 s (bands at 48 k-points) to 54 s (bands at 40 k-points) on 16 vCPUs, summing to 93 s.", "r²SCAN+SOC single point with band energies (24 atoms, 16 k-points, with a search for the band edges over many further k-points): 2.9 min on 16 vCPUs (Intel Xeon).", "Together these used 1.7 vCPU-hours.", "Of these, the runs added for a study of the band edges with spin–orbit coupling (methods run: r²SCAN, r²SCAN+SOC) used 79 vCPU-minutes.", "A calculation may also rest on runs that weren't added for it."]}}